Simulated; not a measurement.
{"formula": "ZrWB2", "space_group": "Amm2", "property": "Bader charges", "method": {"name": "r²SCAN, with Bader's analysis of the density", "program": "our DFT code", "known_error": "In our tests on over 100 crystals, our DFT code's and VASP's mean charges of an element differed by 0.01 e in the median, and by about 0.3 e at most, in perchlorates, where our DFT code's match a calculation with all the electrons."}, "notes": ["Sites are numbered by element in the order of the structure's list, and are given only where an element's atoms differ by 0.05 e or more.", "A Bader charge is not an oxidation state: in a salt it's usually smaller, and in an alloy it also counts how the atoms share the space.", "Our own script averages the atoms' charges, and gives any maximum of the density on a bond between two like atoms of a non-metal or metalloid to those atoms.", "Electrons between the atoms, as in an electride, count as an atom's unless the density has a maximum there.", "The values leave out spin–orbit coupling."], "structure": {"cell": {"a": 3.169, "b": 3.283, "c": 8.994}, "sites": [["Zr", "2a", 0, 0, 0], ["W", "2b", 0.5, 0, 0.2871], ["B", "2a", 0, 0, 0.7103], ["B", "2b", 0.5, 0, 0.6049]], "relaxed_in": "r²SCAN", "starting_structure": "a guess, made by putting other elements into a known structure and scaling its cell"}, "values": {"mean_charges_e": {"Zr": 1.57, "W": 0.35, "B": -0.96}, "charges_of_unlike_sites_e": {"B1": -0.89, "B2": -1.03}, "mean_basin_volumes_Å3": {"Zr": 11.9, "W": 15.9, "B": 9.5}}, "ground_state": {"method": "r²SCAN", "program": "our DFT code", "energy_above_hull_meV_per_atom": 145, "magnetic_order": "none"}, "run_times": {"this_property": ["Our DFT code, r²SCAN single point with Bader charges (4 atoms, 4,500 k-points): 36 s on 4 vCPUs (AMD EPYC)."]}}